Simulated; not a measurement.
{"material": "P3₁21 Te(10-10) on I4₁/amd HfSiO₄(100)", "family": "junctions of semiconductors and insulators", "design": {"substrate": "HfSiO4", "film": "Te", "fit": 1}, "method": "One abrupt interface between two stoichiometric slabs in vacuum, at 0 K, with the film strained to the substrate. Indices are on the axes of each space group's standard setting. Each crystal was relaxed beforehand in r²SCAN+rVV10 in VASP. The learned potential PET-MAD ranked its faces and endings, and with D3 chose the arrangement, and but for magnetic metals and some other magnets set the film's thinning and inner displacements and each slab's far face, which DFT holds as they are. r²SCAN+rVV10 in our DFT code (PAW, 480 eV, dipole correction) relaxed up to 6 Å on each side of the interface, and the same atoms of each slab alone, for up to three pairs of endings. The values are those of the pair with the highest work of separation less the cost of its two cuts, which is the potential's less what the bare slabs gain in DFT. Band edges are those of the unstrained bulk crystals in HSE06, plus any spin–orbit shift from r²SCAN in VASP, lined up by the atoms' potentials in each slab's middle, and followed to the interface along any field there.", "check_against_measurements": {"summary": "The valence offsets were compared with published measurements on 103 pairs, whatever face was measured, and the conduction offsets on 40, many of them derived from measured gaps. They were 0.91 and 0.93 eV off (root mean square). Half of the valence offsets were within 0.38 eV, but 19 missed by over 1 eV, and the worst by 3.9 eV. Sorted afterwards, those with a face that is said to be made neutral by a partly filled plane, or with a warning of a field, did no better than predicting no change, and those with a gap of over 6 eV were about 1.2 eV off. The work and the dipole are unchecked. About a fifth of the library was added after this comparison: most of its magnets, ordered alloys and semimetals, every crystal of over 24 atoms, and those with Pr, Nd or a noble gas.", "properties": {"valence offset": {"bar": "missed, with a mean error in a change of 0.92 eV, against a bar of 0.35 and 1.76 for predicting no change", "least_change_taken_as_resolved": "0.95 eV"}, "conduction offset": {"bar": "missed, with a mean error in a change of 0.70 eV, against a bar of 0.35 and 1.42 for predicting no change", "least_change_taken_as_resolved": "0.95 eV"}}}, "warnings": ["Nothing tests how far the two crystals would react in time, or whether this interface could be grown. Other faces, endings or oxygen contents can give very different values."], "substrate": {"formula": "HfSiO4", "space_group": "I4_1/amd", "lattice_lengths_A": [6.557, 6.557, 5.963], "face": "(100)", "cells_in_the_ending": 1, "outer_planes_before_relaxing": "O₂, Hf₂Si₂O₄ at 1.2 Å, O₂ at 2.4 Å", "on_the_relaxed_bare_face": "each element's outermost atom lies at a depth of 0.0 Å for O, 1.1 Å for Si and 1.2 Å for Hf", "hse06_gap_eV": 7.29, "r2scan_rvv10_gap_without_spin_orbit_coupling_eV": 6.06, "spin_orbit_coupling_included": true, "bare_ionisation_energy_eV": 9.16, "bare_electron_affinity_eV": 1.87}, "film": {"formula": "Te", "space_group": "P3_121", "lattice_lengths_A": [4.467, 4.467, 5.95], "face": "(10-10)", "cells_in_the_ending": 1, "outer_planes_before_relaxing": "Te, Te at 1.0 Å, Te at 2.1 Å", "note": "The lattice lengths are the unstrained crystal's, and the bare levels the strained film's.", "hse06_gap_eV": 0.41, "r2scan_rvv10_gap_without_spin_orbit_coupling_eV": 0.34, "spin_orbit_coupling_included": true, "bare_ionisation_energy_eV": 4.68, "bare_electron_affinity_eV": 4.27}, "fit": "3 cells of Te(10-10) on 2 of HfSiO₄(100), with [0001] along [001], in 78.2 Å² and 198 atoms; the film is strained by +0.2% and −2.1% in the plane and +1.0% along its normal", "values": {"valence_offset_eV": 3.59, "conduction_offset_eV": -3.29, "work_of_separation_J_per_m2": 0.4, "shortest_distance_across_A": 3.05, "interface_dipole_eV": -0.89, "alignment": "straddling (type I), with the lower conduction edge in Te and the higher valence edge in Te"}, "standard_errors": {}, "definitions": {"valence_offset_eV": "The film's valence edge less the substrate's.", "conduction_offset_eV": "The film's conduction edge less the substrate's.", "work_of_separation_J_per_m2": "The energy to part the interface into two relaxed slabs, with the film still strained.", "shortest_distance_across_A": "The shortest distance between an atom of the substrate and one of the film.", "interface_dipole_eV": "How far joining raises the film's levels against the substrate's, from where a common vacuum level puts them."}, "search": ["the learned potential PET-MAD, with D3's dispersion, relaxed 32 placings, and has a work of separation of 0.35 J/m² for this one", "HfSiO₄ ends, before relaxing and in one cell of its face, in O₂, Hf₂Si₂O₄ at 1.2 Å, O₂ at 2.4 Å", "Te ends, before relaxing and in one cell of its face, in Te, Te at 1.0 Å, Te at 2.1 Å", "Te is chiral, and the search may have laid it in either hand"], "other_endings": [], "bonding": "shortest distance across 3.05 Å (Te–O, the film's atom first); contacts within 1.17 times their covalent radii and 0.7 Å of both atoms' shortest: Te–Hf 3.8 per nm² at 3.32–3.57 Å", "structure": {"cell_A": [[5.963, 0.0, 0.0], [0.0, 13.114, 0.0], [0.0, 0.0, 56.0]], "symbols": "O O Hf Hf Si Si O O O O O O O O Hf Hf Si Si O O O O O O O O Hf Hf Si Si O O O O O O O O Hf Hf Si Si O O O O O O O O Hf Hf Si Si O O O O O O O O Hf Hf Si Si O O O O O O O O Hf Hf Si Si O O O O O O O O Hf Hf Si Si O O O O O O O O Hf Hf Si Si O O O O O O O O Hf Hf Si Si O O O O O O O O Hf Hf Si Si O O O O O O O O Hf Hf Si Si O O O O O O Te Te Te Te Te Te Te Te Te Te Te Te Te Te Te Te Te Te Te Te Te Te Te Te Te Te Te Te Te Te Te Te Te Te Te Te Te Te Te Te Te Te Te Te Te Te Te Te Te Te Te Te Te Te", "substrate_atoms": 144, "positions_from_the_learned_potential_A": [[4.72, 3.28, 6.77], [5.71, 0.0, 6.77], [1.42, 13.11, 8.0], [3.05, 3.28, 8.0], [5.93, 3.28, 7.82], [4.51, 13.11, 7.82], [1.11, 2.09, 7.82], [3.36, 1.18, 7.82], [1.11, 4.46, 7.82], [3.36, 5.37, 7.82], [5.49, 13.11, 9.17], [4.95, 3.28, 9.17], [1.88, 6.56, 10.02], [2.59, 3.28, 10.02], [4.49, 3.28, 11.22], [5.94, 6.56, 11.22], [2.97, 6.56, 11.23], [1.5, 3.28, 11.23], [4.04, 5.34, 11.24], [0.43, 4.49, 11.24], [4.04, 1.21, 11.24], [0.43, 2.06, 11.24], [2.57, 3.28, 12.45], [1.9, 6.56, 12.45], [4.89, 3.28, 13.3], [5.55, 6.56, 13.3], [1.49, 6.56, 14.51], [2.98, 3.28, 14.51], [0.0, 3.28, 14.51], [4.47, 6.56, 14.51], [1.08, 2.07, 14.51], [3.4, 1.21, 14.51], [1.08, 4.49, 14.51], [3.4, 5.34, 14.51], [5.55, 0.0, 15.73], [4.89, 3.28, 15.73], [1.9, 6.56, 16.58], [2.57, 3.28, 16.58], [4.47, 3.28, 17.79], [0.0, 6.56, 17.79], [2.98, 6.56, 17.79], [1.49, 3.28, 17.79], [4.06, 5.34, 17.79], [0.41, 4.49, 17.79], [4.06, 1.21, 17.79], [0.41, 2.07, 17.79], [2.57, 3.28, 19.01], [1.9, 6.56, 19.01], [4.89, 3.28, 19.86], [5.55, 6.56, 19.86], [1.51, 6.56, 21.07], [2.96, 3.28, 21.06], [5.96, 3.28, 21.06], [4.48, 6.56, 21.07], [1.06, 2.06, 21.07], [3.41, 1.21, 21.07], [1.06, 4.5, 21.06], [3.41, 5.34, 21.07], [5.56, 13.11, 22.29], [4.87, 3.29, 22.27], [1.95, 6.57, 23.14], [2.51, 3.29, 23.11], [4.41, 3.28, 24.27], [0.06, 0.0, 24.31], [2.94, 13.11, 24.44], [1.53, 3.28, 24.44], [4.08, 5.36, 24.44], [0.39, 4.46, 24.46], [4.08, 1.19, 24.4], [0.38, 2.1, 24.44], [2.72, 3.25, 25.52], [1.77, 0.03, 25.53], [4.72, 9.83, 6.77], [5.71, 6.56, 6.77], [1.42, 6.56, 8.0], [3.05, 9.83, 8.0], [5.93, 9.83, 7.82], [4.51, 6.55, 7.82], [1.11, 8.65, 7.82], [3.36, 7.74, 7.82], [1.11, 11.02, 7.82], [3.36, 11.93, 7.82], [5.49, 6.56, 9.17], [4.95, 9.84, 9.17], [1.88, 13.11, 10.02], [2.59, 9.84, 10.02], [4.49, 9.84, 11.22], [5.94, 13.11, 11.22], [2.97, 13.11, 11.23], [1.5, 9.83, 11.23], [4.04, 11.9, 11.24], [0.43, 11.05, 11.24], [4.04, 7.77, 11.24], [0.43, 8.62, 11.24], [2.57, 9.84, 12.45], [1.9, 13.11, 12.45], [4.89, 9.84, 13.3], [5.55, 13.11, 13.3], [1.49, 13.11, 14.51], [2.98, 9.84, 14.51], [0.0, 9.84, 14.51], [4.47, 13.11, 14.51], [1.08, 8.62, 14.51], [3.4, 7.77, 14.51], [1.08, 11.05, 14.51], [3.4, 11.9, 14.51], [5.55, 6.56, 15.73], [4.89, 9.84, 15.73], [1.9, 13.11, 16.58], [2.57, 9.84, 16.58], [4.47, 9.84, 17.79], [0.0, 13.11, 17.79], [2.98, 13.11, 17.79], [1.49, 9.84, 17.79], [4.06, 11.9, 17.79], [0.41, 11.05, 17.79], [4.06, 7.77, 17.79], [0.41, 8.62, 17.79], [2.57, 9.84, 19.01], [1.9, 13.11, 19.01], [4.89, 9.84, 19.86], [5.55, 13.11, 19.86], [1.51, 13.11, 21.06], [2.96, 9.84, 21.07], [5.95, 9.83, 21.07], [4.48, 13.11, 21.07], [1.06, 8.62, 21.08], [3.41, 7.77, 21.08], [1.07, 11.05, 21.07], [3.41, 11.9, 21.07], [5.56, 6.56, 22.29], [4.88, 9.84, 22.29], [1.95, 13.09, 23.12], [2.54, 9.83, 23.15], [4.43, 9.83, 24.32], [0.06, 6.55, 24.31], [2.94, 6.56, 24.47], [1.53, 9.84, 24.46], [4.09, 11.93, 24.49], [0.4, 11.03, 24.45], [4.09, 7.74, 24.51], [0.4, 8.64, 24.45], [2.69, 9.86, 25.56], [1.76, 6.54, 25.56], [0.68, 12.36, 49.23], [2.7, 10.67, 48.3], [4.69, 12.42, 47.19], [0.84, 10.24, 45.27], [2.85, 12.88, 44.25], [4.85, 10.26, 43.22], [0.87, 12.45, 41.38], [2.85, 10.69, 40.34], [4.85, 12.45, 39.31], [0.87, 10.26, 37.47], [2.85, 12.88, 36.44], [4.85, 10.26, 35.41], [0.87, 12.45, 33.56], [2.85, 10.69, 32.53], [4.87, 12.43, 31.48], [0.99, 10.13, 29.56], [3.02, 12.65, 28.58], [4.89, 10.09, 27.62], [0.68, 3.62, 49.23], [2.7, 1.93, 48.3], [4.69, 3.68, 47.19], [0.84, 1.5, 45.27], [2.85, 4.14, 44.25], [4.85, 1.52, 43.22], [0.87, 3.7, 41.38], [2.85, 1.95, 40.34], [4.85, 3.7, 39.31], [0.87, 1.52, 37.47], [2.85, 4.14, 36.44], [4.85, 1.52, 35.41], [0.87, 3.7, 33.56], [2.85, 1.95, 32.53], [4.86, 3.68, 31.49], [1.05, 1.38, 29.52], [2.97, 4.1, 28.61], [5.04, 1.19, 27.54], [0.68, 7.99, 49.23], [2.7, 6.3, 48.3], [4.69, 8.05, 47.19], [0.84, 5.87, 45.27], [2.85, 8.51, 44.25], [4.85, 5.89, 43.22], [0.87, 8.07, 41.38], [2.85, 6.32, 40.34], [4.85, 8.07, 39.31], [0.87, 5.89, 37.47], [2.85, 8.51, 36.44], [4.85, 5.89, 35.41], [0.87, 8.07, 33.56], [2.85, 6.32, 32.53], [4.87, 8.05, 31.48], [1.05, 5.84, 29.72], [2.94, 8.29, 28.57], [5.0, 5.84, 27.71]], "relaxed_positions_A": [[4.72, 3.28, 6.77], [5.71, 0.0, 6.77], [1.42, 13.11, 8.0], [3.05, 3.28, 8.0], [5.93, 3.28, 7.82], [4.51, 13.11, 7.82], [1.11, 2.09, 7.82], [3.36, 1.18, 7.82], [1.11, 4.46, 7.82], [3.36, 5.37, 7.82], [5.49, 13.11, 9.17], [4.95, 3.28, 9.17], [1.88, 6.56, 10.02], [2.59, 3.28, 10.02], [4.49, 3.28, 11.22], [5.94, 6.56, 11.22], [2.97, 6.56, 11.23], [1.5, 3.28, 11.23], [4.04, 5.34, 11.24], [0.43, 4.49, 11.24], [4.04, 1.21, 11.24], [0.43, 2.06, 11.24], [2.57, 3.28, 12.45], [1.9, 6.56, 12.45], [4.89, 3.28, 13.3], [5.55, 6.56, 13.3], [1.49, 6.56, 14.51], [2.98, 3.28, 14.51], [0.0, 3.28, 14.51], [4.47, 6.56, 14.51], [1.08, 2.07, 14.51], [3.4, 1.21, 14.51], [1.08, 4.49, 14.51], [3.4, 5.34, 14.51], [5.55, 0.0, 15.73], [4.89, 3.28, 15.73], [1.9, 6.56, 16.58], [2.57, 3.28, 16.58], [4.47, 3.28, 17.79], [0.0, 6.56, 17.79], [2.98, 6.56, 17.79], [1.49, 3.28, 17.79], [4.06, 5.34, 17.79], [0.41, 4.49, 17.79], [4.06, 1.21, 17.79], [0.41, 2.07, 17.79], [2.57, 3.28, 19.01], [1.9, 6.56, 19.01], [4.89, 3.28, 19.86], [5.55, 6.56, 19.86], [1.51, 6.56, 21.08], [2.96, 3.28, 21.07], [5.96, 3.28, 21.07], [4.48, 6.56, 21.08], [1.06, 2.06, 21.07], [3.41, 1.22, 21.07], [1.06, 4.5, 21.07], [3.41, 5.34, 21.07], [5.57, 13.11, 22.29], [4.87, 3.28, 22.27], [1.95, 6.57, 23.14], [2.51, 3.29, 23.11], [4.42, 3.28, 24.28], [0.05, 0.0, 24.33], [2.95, 13.11, 24.44], [1.53, 3.28, 24.44], [4.07, 5.37, 24.42], [0.38, 4.46, 24.45], [4.07, 1.19, 24.39], [0.38, 2.1, 24.43], [2.73, 3.26, 25.51], [1.76, 0.02, 25.52], [4.72, 9.83, 6.77], [5.71, 6.56, 6.77], [1.42, 6.56, 8.0], [3.05, 9.83, 8.0], [5.93, 9.83, 7.82], [4.51, 6.55, 7.82], [1.11, 8.65, 7.82], [3.36, 7.74, 7.82], [1.11, 11.02, 7.82], [3.36, 11.93, 7.82], [5.49, 6.56, 9.17], [4.95, 9.84, 9.17], [1.88, 13.11, 10.02], [2.59, 9.84, 10.02], [4.49, 9.84, 11.22], [5.94, 13.11, 11.22], [2.97, 13.11, 11.23], [1.5, 9.83, 11.23], [4.04, 11.9, 11.24], [0.43, 11.05, 11.24], [4.04, 7.77, 11.24], [0.43, 8.62, 11.24], [2.57, 9.84, 12.45], [1.9, 13.11, 12.45], [4.89, 9.84, 13.3], [5.55, 13.11, 13.3], [1.49, 13.11, 14.51], [2.98, 9.84, 14.51], [0.0, 9.84, 14.51], [4.47, 13.11, 14.51], [1.08, 8.62, 14.51], [3.4, 7.77, 14.51], [1.08, 11.05, 14.51], [3.4, 11.9, 14.51], [5.55, 6.56, 15.73], [4.89, 9.84, 15.73], [1.9, 13.11, 16.58], [2.57, 9.84, 16.58], [4.47, 9.84, 17.79], [0.0, 13.11, 17.79], [2.98, 13.11, 17.79], [1.49, 9.84, 17.79], [4.06, 11.9, 17.79], [0.41, 11.05, 17.79], [4.06, 7.77, 17.79], [0.41, 8.62, 17.79], [2.57, 9.84, 19.01], [1.9, 13.11, 19.01], [4.89, 9.84, 19.86], [5.55, 13.11, 19.86], [1.51, 13.11, 21.08], [2.97, 9.84, 21.08], [5.95, 9.83, 21.08], [4.48, 13.11, 21.07], [1.06, 8.62, 21.07], [3.41, 7.77, 21.07], [1.07, 11.05, 21.07], [3.41, 11.9, 21.07], [5.57, 6.56, 22.29], [4.87, 9.83, 22.29], [1.95, 13.09, 23.12], [2.53, 9.83, 23.14], [4.43, 9.84, 24.33], [0.05, 6.56, 24.33], [2.94, 6.56, 24.46], [1.52, 9.84, 24.45], [4.09, 11.93, 24.49], [0.39, 11.03, 24.44], [4.09, 7.74, 24.5], [0.39, 8.64, 24.44], [2.7, 9.85, 25.55], [1.76, 6.54, 25.55], [0.73, 12.3, 49.14], [2.75, 10.61, 48.21], [4.74, 12.36, 47.1], [0.89, 10.18, 45.18], [2.9, 12.82, 44.16], [4.89, 10.2, 43.13], [0.92, 12.38, 41.29], [2.9, 10.63, 40.25], [4.89, 12.38, 39.22], [0.92, 10.2, 37.38], [2.9, 12.82, 36.35], [4.89, 10.2, 35.32], [0.92, 12.38, 33.47], [2.9, 10.63, 32.44], [4.91, 12.39, 31.4], [1.02, 10.13, 29.54], [3.0, 12.7, 28.57], [4.92, 10.12, 27.61], [0.73, 3.56, 49.14], [2.75, 1.87, 48.21], [4.74, 3.61, 47.1], [0.89, 1.44, 45.18], [2.9, 4.07, 44.16], [4.89, 1.46, 43.13], [0.92, 3.64, 41.29], [2.9, 1.89, 40.25], [4.89, 3.64, 39.22], [0.92, 1.45, 37.38], [2.9, 4.07, 36.35], [4.89, 1.46, 35.32], [0.92, 3.64, 33.47], [2.9, 1.89, 32.44], [4.9, 3.65, 31.41], [1.05, 1.41, 29.54], [2.97, 4.06, 28.6], [5.04, 1.25, 27.53], [0.73, 7.93, 49.14], [2.75, 6.24, 48.21], [4.74, 7.99, 47.1], [0.89, 5.81, 45.18], [2.9, 8.45, 44.16], [4.89, 5.83, 43.13], [0.92, 8.01, 41.29], [2.9, 6.26, 40.25], [4.89, 8.01, 39.22], [0.92, 5.83, 37.38], [2.9, 8.45, 36.35], [4.89, 5.83, 35.32], [0.92, 8.01, 33.47], [2.9, 6.26, 32.44], [4.91, 8.02, 31.4], [1.06, 5.82, 29.67], [2.97, 8.31, 28.57], [5.02, 5.78, 27.65]], "largest_force_eV_per_A": 0.054}, "run_times": ["structure search with the learned potential PET-MAD and D3 (198 atoms): 751 s on 16 vCPUs (AMD EPYC).", "r²SCAN+rVV10 potentials and edges of a bulk crystal in our DFT code, 2 runs (3 to 12 atoms): 4 to 7 s each on 16 vCPUs (AMD EPYC).", "HSE06 band edges of a bulk crystal in our DFT code, 2 runs (3 to 12 atoms): 7 to 29 s each on 16 vCPUs (AMD EPYC, Intel Xeon).", "r²SCAN+rVV10 relaxation of a slab in our DFT code, 3 runs (54 to 198 atoms): 75 to 982 s each on 16 vCPUs (AMD EPYC, Intel Xeon).", "r²SCAN+rVV10 single point of a slab in our DFT code, 3 runs (54 to 198 atoms): 30 to 274 s each on 16 vCPUs (AMD EPYC)."]}